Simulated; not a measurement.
{"series": "OH replaced by F, on a rearranged form of amorphous Al₂O₃ with OH", "what_changes": "the coverage", "about": "These values are gathered from the members' own records, and the series may have further members that aren't given here. A pair of members is compared in the methods that have both. The methods disagree on it if two put it in opposite orders, each by more than any stated margin, and it's otherwise too close to tell if one is within that margin. Signs are counted likewise. A percentage is null where the mean size is within the margin. Agreement between methods doesn't show that they're right.", "quantities": [{"quantity": "the mean energy of OH(surface) + HF(g) → F(surface) + H₂O(g), in eV"}, {"quantity": "the rise of the vacuum level over the slab's inside, in eV", "methods_and_checks": [{"for": ["0.9 per nm²", "3.6 per nm²", "5.4 per nm²"], "about": "r²SCAN+rVV10, on the lowest structures that a search on learned potentials and DFT's relaxations found. A mean or a change counts from the starting surface. RPBE, rev-vdW-DF2 and HSE06 are single points on the r²SCAN+rVV10 structures and lattice, and of those only rev-vdW-DF2 has dispersion. The cell keeps the untreated lattice, so a modified layer can be strained. Energies have no zero-point, thermal or spin–orbit terms, and none is a barrier. These values haven't been checked against measurements. The starting surface is a rearranged form, which a search with nothing added found below the surface as it was first made. A rebuilt layer's shift of levels depends on the structure that its search ended in, which all the methods share. In 76 such layers a second search moved it by a mean 22% (0.24 eV) in r²SCAN+rVV10, and by up to 2 eV, with a change of sign. It moved 78 plain overlayers' shifts by a mean 4%, and seven of those by 0.05 to 0.5 eV."}, {"for": ["1.8 per nm²"], "about": "r²SCAN+rVV10, on the lowest structures that a search on learned potentials and DFT's relaxations found. A mean or a change counts from the starting surface. RPBE, rev-vdW-DF2 and HSE06 are single points on the r²SCAN+rVV10 structures and lattice, and of those only rev-vdW-DF2 has dispersion. The cell keeps the untreated lattice, so a modified layer can be strained. Energies have no zero-point, thermal or spin–orbit terms, and none is a barrier. These values haven't been checked against measurements. The starting surface is a rearranged form, which a search with nothing added found below the surface as it was first made."}], "members": [{"member": "0.9 per nm²", "RPBE": 0.63, "rev-vdW-DF2": 0.62, "HSE06": 0.66}, {"member": "1.8 per nm²", "note": "Its own record lists a doubt.", "r²SCAN+rVV10": 0.51, "RPBE": 0.5, "rev-vdW-DF2": 0.5, "HSE06": 0.52}, {"member": "3.6 per nm²", "r²SCAN+rVV10": 1.23, "RPBE": 1.19, "rev-vdW-DF2": 1.18, "HSE06": 1.26}, {"member": "5.4 per nm²", "r²SCAN+rVV10": 1.64, "RPBE": 1.58, "rev-vdW-DF2": 1.59, "HSE06": 1.69}]}, {"quantity": "the energy to take off AlF₃(g), in eV", "methods_and_checks": ["r²SCAN+rVV10. Each value is one local removal from the lowest structure that a search found, with ligands from within 5 Å. What stays behind was only relaxed, so a value is an upper bound, and can jump by several eV between members with the atom that was within reach and how well its hole heals. All the methods share those structures, so their agreement doesn't make such a jump a trend in etching. None has been checked against a measurement. RPBE, rev-vdW-DF2 and HSE06 are single points on the r²SCAN+rVV10 structures and lattice, and of those only rev-vdW-DF2 has dispersion. The cell keeps the untreated lattice, so a modified layer can be strained. Energies have no zero-point, thermal or spin–orbit terms, and none is a barrier."], "members": [{"member": "3.6 per nm²", "note": "Bonds cut: 2 Al–O and 2 Al–F. It had 2 of its 3 ligands, and took 1 from other atoms.", "r²SCAN+rVV10": 4.68, "RPBE": 3.04, "rev-vdW-DF2": 4.14, "HSE06": 3.96}, {"member": "5.4 per nm²", "note": "Bonds cut: 2 Al–O and 4 Al–F. It had 3 of its 3 ligands, but by the net change it left 1 of those behind, and took 1 from other atoms.", "r²SCAN+rVV10": 4.05, "RPBE": 1.89, "rev-vdW-DF2": 3.37, "HSE06": 3.19}], "agreement": {"margin": 0.03, "all methods": {"on_each_member's_sign": {"agree": 2, "disagree": 0}, "on_each_pair's_order": {"agree": 1, "disagree": 0}}, "RPBE against r²SCAN+rVV10": {"on_each_member's_sign": {"agree": 2, "disagree": 0}, "on_each_pair's_order": {"agree": 1, "disagree": 0}, "mean_difference": -1.9, "mean_absolute_difference_as_percent_of_the_mean_size": 43.5, "mean_absolute_difference_in_changes_between_members_as_percent_of_their_mean_size": 82.5}, "rev-vdW-DF2 against r²SCAN+rVV10": {"on_each_member's_sign": {"agree": 2, "disagree": 0}, "on_each_pair's_order": {"agree": 1, "disagree": 0}, "mean_difference": -0.61, "mean_absolute_difference_as_percent_of_the_mean_size": 14.0, "mean_absolute_difference_in_changes_between_members_as_percent_of_their_mean_size": 22.2}, "HSE06 against r²SCAN+rVV10": {"on_each_member's_sign": {"agree": 2, "disagree": 0}, "on_each_pair's_order": {"agree": 1, "disagree": 0}, "mean_difference": -0.79, "mean_absolute_difference_as_percent_of_the_mean_size": 18.1, "mean_absolute_difference_in_changes_between_members_as_percent_of_their_mean_size": 22.2}}}]}